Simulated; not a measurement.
{"formula": "Y11Pt4Ga9", "space_group": "Cmmm", "property": "orbital make-up of the electronic states", "method": {"name": "r²SCAN, with Löwdin's projections of the states", "program": "our DFT code", "known_error": "In our tests on 61 crystals, our DFT code and VASP agreed within 0.05 eV on a centre and 1 point on a share nine times in ten, but another choice of orbitals often changes a share by 10 to 60% of itself, and typically moves a centre by 0.1 eV, or by 0.3 for an early metal's d and 0.7 for a metal's p."}, "notes": ["Our DFT code projects the states on free atoms' orbitals, made orthogonal by Löwdin's method, and our own script averages over energy, so counts and shares are approximate.", "A shell's centre is the mean energy of the middle 80% of its filled states, over all its element's atoms, and its marks are the means around their 10% and 90% points. Its count includes its share of the bonds, so a formally empty shell has one too.", "Energies are from the Fermi level, and states are counted down to −12 eV, or −17 for Y 4d, Ga 4s and Ga 4p. A shell may have gaps between its marks, so its centre is a mean and needn't be a level. Weight in a distant band can pull a mark far out, and the centre too.", "Densities of states are of both spins, and are converged to about 5%, except beside narrow peaks and in dips. Those at the Fermi level are averaged over about 0.1 eV, so beside a steep edge they take in its tail.", "The rest of the states lies in shells that aren't named, such as most elements' outer s, or in no orbital, as between the atoms. Most metals' empty p shells aren't projected on, so their neighbours' counts and shares take in part of that weight.", "The d shell of Y is wide enough to take in part of the neighbours' states, so its weight in the filled states and at the Fermi level can be too high.", "These states are calculated without spin–orbit coupling, which would split Pt 5d."], "values": {"filled_shells": {"Y 4d": {"electrons_per_atom": 2.1, "centre_eV": -2.48, "lower_mark_eV": -6.0, "upper_mark_eV": -0.4}, "Pt 5d": {"electrons_per_atom": 8.9, "centre_eV": -3.85, "lower_mark_eV": -4.7, "upper_mark_eV": -2.7}, "Ga 4s": {"electrons_per_atom": 1.2, "centre_eV": -6.37, "lower_mark_eV": -7.9, "upper_mark_eV": -2.9}, "Ga 4p": {"electrons_per_atom": 2.3, "centre_eV": -2.2, "lower_mark_eV": -5.3, "upper_mark_eV": -0.6}}, "states_at_the_fermi_level_per_eV_per_atom": 0.48, "mean_states_per_eV_per_atom_in_ranges_from_the_fermi_level": {"−1.5 to 0 eV": 0.56, "−0.3 to 0 eV": 0.49, "0 to 0.3 eV": 0.47, "0 to 1.5 eV": 0.56}, "shares_at_the_fermi_level_percent": {"Y 4d": 59, "Ga 4p": 25, "Pt 5d": 5, "Ga 4s": 3, "the rest": 8}, "states_at_the_fermi_level_per_eV_per_atom_of_its_element": {"Y 4d": 0.61, "Pt 5d": 0.14, "Ga 4s": 0.032, "Ga 4p": 0.32}}, "structure": {"cell": {"a": 13.936, "b": 20.983, "c": 3.631}, "sites": [["Y", "2a", 0, 0, 0], ["Y", "4g", 0.3022, 0, 0], ["Y", "4i", 0, 0.1663, 0], ["Y", "4i", 0, 0.3714, 0], ["Y", "8p", 0.2376, 0.1727, 0], ["Pt", "8q", 0.1564, 0.3977, 0.5], ["Ga", "2c", 0.5, 0, 0.5], ["Ga", "8q", 0.1019, 0.2656, 0.5], ["Ga", "8q", 0.1429, 0.071, 0.5]], "relaxed_in": "r²SCAN", "starting_structure": "a guess, made by putting other elements into a known structure and scaling its cell"}, "ground_state": {"method": "r²SCAN", "program": "our DFT code", "energy_above_hull_meV_per_atom": 80, "magnetic_order": "none"}, "notes_on_the_results": {"notes": ["Within 1.5 eV of the Fermi level the density of states, per eV and atom and averaged over about 0.1 eV, is highest (0.73) at the upper end of that range. Within 1.5 eV of the Fermi level it is lowest (0.41) at −0.45 eV."]}, "run_times": {"this_property": ["Our DFT code, r²SCAN single point with density of states (24 atoms, 90 k-points, 648-point k-mesh for the density of states): 2.9 min on 16 vCPUs (Intel Xeon)."]}}